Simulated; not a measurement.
{"property": "nucleation of a metal on a surface: a small cluster, flat against heaped", "metal": "Cu", "atoms": 5, "substrate": "Si(100)-(2×1), with one NH₂ and one H on each dimer, and every NH₂ on the same side of the row", "series": ["Cu clusters on Si(100)-(2×1), with one NH₂ and one H on each dimer, and every NH₂ on the same side of the row, by the number of atoms", "Clusters of 5 atoms on Si(100)-(2×1), with one NH₂ and one H on each dimer, and every NH₂ on the same side of the row, by the metal", "Clusters of 5 Cu atoms, by the substrate"], "slab": "The slab was cut from the bulk crystal, with 7 atomic layers and an H-capped back. The lowest 2 layers and their H are held. The top's arrangement is the lowest in DFT of several that annealing with the learned potential PET-MAD-S proposed. Its cell has 88 atoms.", "method": "Plane-wave PAW DFT, with a dipole correction, a 2×2 k-mesh shifted off Γ and 0.03 eV of Gaussian smearing, from which the energies are extrapolated to none. r²SCAN+rVV10 (cutoff 510 eV) chose the structures. PBEsol (510 eV) and rev-vdW-DF2 (510 eV) relaxed those again wherever they give a value, with no wider search. All are on r²SCAN+rVV10's lattice. In the DFT code each final energy had a search for lower electronic states with collinear spins, which doesn't try every magnetic order. There is no spin–orbit, zero-point or thermal term, and no vibrations were calculated. The free atom is in each method's lowest state, which needn't be the real atom's.", "search": "The learned potentials PET-MAD-S v1.6.0 and PET-OMat-S v1.0.0 (with D3) and a third one relaxed 570 random, grown and altered starts, some of them as deep as the lone adatom, and any that split or came within 4.3 Å of its periodic image was dropped. r²SCAN+rVV10 at 450 eV on a 1×1 k-mesh shifted off Γ began to relax 33 of their low structures, and went on with 8, of which 5 had the full settings. A potential also chose some of the relaxations' steps, but every structure here ends on DFT's own forces (at most 0.06 eV/Å, or 0.08 in the other relaxed methods).", "definitions": "A cluster is heaped if an atom sits on top of others, or stands over 1.2 Å above one and clearly further from the slab, so an upright one counts. Any other is called flat, and can be tilted, puckered or even three-dimensional. Either may be a saddle. One under which a bond of the slab has parted counts apart, as reacted. Reactions, alloying and defects weren't searched for. But for their difference, the energies are of the lower of flat and heaped, and a positive binding is a gain.", "known_errors": "This method missed our own marks against measurements. In r²SCAN+rVV10, dimers' binding on metals had a median error of 47% (0.09 eV; always guessing the measured median gives 34%), too strong in 6 of 14, with the right sign in 10 of 11 changes over 0.1 eV. Lone atoms' binding, nearly all on metals, had a median error of 26% (0.53 eV; always guessing the measured median gives 15%), too strong in 21 of 26, with the right sign in 48 of 62 changes over 0.1 eV. Whether the flat cluster of six is the lower gave the observed wetting in 50 of 59 pairs, and wrongly said 'wets' in 9 and 'does not wet' in 0, while guessing that metals alone are wetted gets 50. No nitride, silica or passivated face was among these. A search of twice the effort from another seed, on 25 random pairs of this sort, ended over 0.1 eV lower for 8 of 129 structures and as much higher for 1 (by at most 1.2 eV, or 11% of that one's binding against free atoms). It found 6 forms that the first hadn't, and missed 3. With a denser mesh (and a metal one layer thicker) or a wider sheet, the binding per atom of 12 clusters of four against free atoms moved by at most 0.09 eV (2%). Heaped less flat moved by at most 0.11 eV (10% of its mean size), but for one case whose new search missed the lowest heap, by 2.0 eV.", "doubts": ["Some of these results are doubtful; see the notes after them."], "note": "Its heaped form reaches 1.2 Å deeper than the flat one, into the surface or a hollow of it, and so isn't a mound on top.", "energies_eV": {"heaped less flat, for the whole cluster (positive if flat is lower)": {"r²SCAN+rVV10": -0.12, "PBEsol": -0.19, "rev-vdW-DF2": -0.18}, "binding per atom, against lone adatoms": {"r²SCAN+rVV10": 0.7, "PBEsol": 0.52, "rev-vdW-DF2": 0.75}, "binding of the last atom, against a lone adatom": {"r²SCAN+rVV10": 1.04, "PBEsol": 0.74, "rev-vdW-DF2": 1.07}, "energy per atom over the bulk metal": {"r²SCAN+rVV10": 1.15, "PBEsol": 0.95, "rev-vdW-DF2": 1.03}, "binding per atom, against free atoms": {"r²SCAN+rVV10": 2.99, "PBEsol": 3.12, "rev-vdW-DF2": 2.57}, "binding against two clusters, of 3 and 2 atoms": {"r²SCAN+rVV10": 0.93, "PBEsol": 0.74, "rev-vdW-DF2": 0.7}}, "agreement_on_the_sign": {"heaped less flat, for the whole cluster (positive if flat is lower)": "all 3 methods agree", "binding per atom, against lone adatoms": "all 3 methods agree"}, "reacted_over_the_lowest_intact_in_r²SCAN+rVV10_eV": -0.91, "structures_in_r²SCAN+rVV10": {"surface_cell_ang": [[10.87, 0.0], [0.0, 10.87]], "flat": {"shape": "planar", "raised_atoms": 0, "distances_between_neighbours_ang": [2.37, 2.38, 2.39, 2.42, 2.42, 2.42], "each_atom's_nearest_in_the_slab_ang": ["H 1.82, Si 2.31, Si 2.39, Si 2.47", "N 2.11, N 2.17", "H 1.65, H 1.74, Si 2.37, Si 2.39, Si 2.42", "N 2.05", "Si 2.51, H 2.58"], "heights_over_the_clean_slab's_highest_atom_but_H_ang": [-0.82, -0.46, -0.53, -0.56, -0.75], "largest_move_of_a_slab_atom_but_H_ang": 0.49, "bader_charge_e": 0.3, "atoms'_Hirshfeld_moments_muB": [0.1, 0.0, 0.1, 0.0, 0.1], "moment_of_the_cell_muB": 1.0, "highest_filled_and_lowest_empty_level_on_the_mesh_from_the_vacuum_eV": [-3.26, -2.9], "binding_within_the_cluster_lifted_off_and_frozen_eV": 8.44, "binding_of_that_frozen_cluster_to_the_slab_eV": 6.4, "distance_to_its_periodic_image_ang": 6.2, "atoms_from_its_middle_ang": ["Cu 0.77 2.21 -0.20", "Cu 2.39 0.45 0.16", "Cu -2.30 -0.33 0.10", "Cu -0.90 -2.27 0.07", "Cu 0.04 -0.05 -0.13"], "nearest_slab_atoms_ang": ["H -2.50 1.22 0.61", "H -3.82 -1.14 0.37", "H 1.45 3.83 0.30", "N -1.00 -4.25 0.59", "N 4.33 1.18 0.59", "N 2.33 -1.62 0.83", "Si 0.28 2.69 -2.40", "Si -4.27 -0.84 -1.12", "Si -2.36 0.10 -2.25", "Si -1.53 1.81 -0.72", "Si 1.21 4.45 -1.14", "Si 3.09 -0.09 -2.25", "H 1.44 -1.67 1.31", "Si 0.43 -2.76 -2.10", "H -0.34 -4.47 1.33", "Si 2.32 -1.92 -0.94", "H 4.28 2.16 0.83", "Si -0.47 -4.70 -1.07", "H -1.89 -4.69 0.85", "H 4.85 0.70 1.31", "Si 4.90 0.85 -1.09", "H 3.05 -2.09 1.36"]}, "heaped": {"shape": "three-dimensional", "raised_atoms": 3, "distances_between_neighbours_ang": [2.29, 2.34, 2.34, 2.41, 2.43, 2.44, 2.44, 2.45, 3.01], "each_atom's_nearest_in_the_slab_ang": ["N 1.94", "Si 2.21, Si 2.27, Si 2.33", "H 1.63, Si 2.34, Si 2.65", "Si 2.38, Si 2.38, Si 2.45", "N 2.01"], "heights_over_the_clean_slab's_highest_atom_but_H_ang": [-0.11, -2.05, -0.33, -1.98, -0.05], "largest_move_of_a_slab_atom_but_H_ang": 0.56, "bader_charge_e": -0.01, "atoms'_Hirshfeld_moments_muB": [0.0, 0.0, 0.0, 0.0, 0.0], "moment_of_the_cell_muB": 0.0, "work_function_eV": 2.73, "binding_within_the_cluster_lifted_off_and_frozen_eV": 8.87, "binding_of_that_frozen_cluster_to_the_slab_eV": 6.08, "distance_to_its_periodic_image_ang": 8.4, "atoms_from_its_middle_ang": ["Cu 1.00 -0.17 0.79", "Cu -0.29 -0.43 -1.15", "Cu -1.10 0.84 0.57", "Cu 1.36 1.36 -1.07", "Cu -0.97 -1.59 0.85"], "nearest_slab_atoms_ang": ["H -1.19 2.45 0.84", "N 2.79 -0.89 1.03", "N -0.83 -3.60 0.87", "Si -0.65 -0.72 -3.31", "Si 0.89 -2.25 -1.84", "Si -2.17 0.75 -1.85", "Si -1.36 2.73 -0.76", "Si 0.57 3.43 -1.92", "Si 2.04 1.97 -3.28", "Si 3.48 0.51 -1.98", "H -0.17 -3.83 1.62", "H 3.46 -0.14 1.21", "H 2.96 -1.66 1.67", "H -1.67 -4.15 1.05", "Si 2.82 -1.37 -0.73", "H -3.64 -0.63 0.65", "Si -0.17 -4.04 -0.77", "H 3.80 2.35 0.97", "Si -4.00 -0.22 -0.75"]}, "reacted": {"shape": "three-dimensional", "distances_between_neighbours_ang": [2.37, 2.38, 2.48, 2.5, 2.51, 2.53, 2.55, 2.88], "each_atom's_nearest_in_the_slab_ang": ["Si 2.35, Si 2.36, Si 2.45", "Si 2.38, Si 2.39, Si 2.39, Si 2.48, Si 2.51, Si 2.55", "Si 2.31, Si 2.43, Si 2.60", "Si 2.34, Si 2.40", "Si 2.26, Si 2.29, Si 2.39"], "heights_over_the_clean_slab's_highest_atom_but_H_ang": [-1.85, -1.8, -2.83, -3.38, -1.27], "slab_bonds_parted": {"Si–Si": 3}, "largest_move_of_a_slab_atom_but_H_ang": 2.75, "bader_charge_e": -0.2, "atoms'_Hirshfeld_moments_muB": [0.0, 0.0, 0.0, 0.0, 0.1], "moment_of_the_cell_muB": 1.0, "highest_filled_and_lowest_empty_level_on_the_mesh_from_the_vacuum_eV": [-3.79, -3.4], "distance_to_its_periodic_image_ang": 8.1, "atoms_from_its_middle_ang": ["Cu -1.35 1.12 0.38", "Cu 1.05 -1.56 0.42", "Cu -1.23 -1.19 -0.60", "Cu 0.47 0.36 -1.15", "Cu 1.06 1.27 0.96"], "nearest_slab_atoms_ang": ["Si 2.07 -0.33 2.18", "Si 2.34 2.34 -0.62", "Si -0.98 -2.50 1.28", "Si 1.04 -1.72 -2.05", "Si -1.71 0.99 -1.94", "Si -0.42 -0.26 2.05", "Si 2.44 -3.12 -0.75", "Si -2.87 -2.99 -0.64", "Si -3.14 2.47 -0.60", "Si 3.55 -1.55 0.69", "Si 0.75 -4.11 0.62", "Si 2.36 -0.34 -3.42", "Si -0.34 2.39 -3.31", "Si -2.19 4.31 0.57", "H -1.81 4.01 1.98", "Si 3.67 1.02 -2.06"]}}, "lone_adatom": {"binding_against_the_free_atom_eV": {"r²SCAN+rVV10": 2.29, "PBEsol": 2.61, "rev-vdW-DF2": 1.82}, "in_r²SCAN+rVV10": {"each_atom's_nearest_in_the_slab_ang": ["Si 2.39, Si 2.41, Si 2.42, Si 2.43, Si 2.44, Si 2.70"], "heights_over_the_clean_slab's_highest_atom_but_H_ang": [-2.91], "largest_move_of_a_slab_atom_but_H_ang": 0.17, "bader_charge_e": -0.07, "atoms'_Hirshfeld_moments_muB": [0.2], "moment_of_the_cell_muB": 1.0, "highest_filled_and_lowest_empty_level_on_the_mesh_from_the_vacuum_eV": [-3.21, -3.06]}}, "free_atom's_unpaired_electrons": {"r²SCAN+rVV10": 1.0, "PBEsol": 1.0, "rev-vdW-DF2": 1.0, "HSE06+D3(BJ)": 1.0}, "bulk_metal_cohesive_energy_eV": {"r²SCAN+rVV10": 4.14, "PBEsol": 4.08, "rev-vdW-DF2": 3.6}, "clean_slab_in_r²SCAN+rVV10": {"band_edges_from_the_vacuum_on_a_2x2_mesh_through_Gamma_eV": [-4.46, -3.2]}, "other_runs": "Those of the lone adatom, the clean slab and the other references are in this pair's record of two atoms, and each smaller cluster's in its own.", "notes_on_the_results": {"doubts": ["The lone adatom lies 2.9 Å below the slab's highest atom but H, and so in the surface or a hollow of it.", "Under the flat cluster of 4, a slab atom over 4.5 Å away moved by 0.5 Å, so its energy may include a change of the surface itself.", "An atom of the flat cluster of 4 lies 1.1 Å below the slab's highest atom but H, and so in the surface or a hollow of it.", "An atom of the heaped cluster of 4 lies 2.4 Å below the slab's highest atom but H, and so in the surface or a hollow of it.", "An atom of the flat cluster lies 0.8 Å below the slab's highest atom but H, and so in the surface or a hollow of it.", "Under the heaped cluster, a slab atom over 4.5 Å away moved by 1.0 Å, so its energy may include a change of the surface itself.", "An atom of the heaped cluster lies 2.0 Å below the slab's highest atom but H, and so in the surface or a hollow of it.", "In r²SCAN+rVV10 the lone adatom has sunk into the surface, while 3 of the 5 atoms of the cluster that the energies use lie over 1.5 Å higher. So its bindings against lone adatoms include the cost of bringing those up, and don't say how atoms bind when they meet on top of the surface.", "With 2, 3, 4 and 5 Cu a reacted structure lies lower in r²SCAN+rVV10, so the intact ones that the energies use are only metastable."]}, "run_times": ["relaxations with a learned potential, and not DFT, 5 runs (93 atoms): 1 to 30 s each on one shared H100.", "search for a cluster's structures on the learned potential PET-MAD-S v1.6.0 (93 atoms): 1,076 s on 8 vCPUs (AMD EPYC).", "search for a cluster's structures on the learned potential PET-OMat-S v1.0.0 (93 atoms): 682 s on 8 vCPUs (AMD EPYC).", "r²SCAN+rVV10 points of a first look at a cluster, in the DFT code, 11 runs (93 atoms): 80 to 215 s each on 8 vCPUs (AMD EPYC, AMD EPYC 9755, Intel Xeon).", "r²SCAN+rVV10 points of a first look at a cluster (first steps chosen on PET-MAD-S v1.6.0, corrected to them), in the DFT code, 13 runs (93 atoms): 66 to 237 s each on 8 vCPUs (AMD EPYC, AMD EPYC 9755, Intel Xeon).", "r²SCAN+rVV10 points of a first look at a cluster (first steps chosen on PET-OMat-S v1.0.0, corrected to them), in the DFT code, 9 runs (93 atoms): 62 to 181 s each on 8 vCPUs (AMD EPYC, AMD EPYC 9755, Intel Xeon).", "r²SCAN+rVV10 points that relax a cluster (first steps chosen on PET-OMat-S v1.0.0, corrected to them), in the DFT code, 3 runs (93 atoms): 47 to 95 s each on 8 vCPUs (AMD EPYC, Intel Xeon).", "r²SCAN+rVV10 points that relax a cluster, in the DFT code, 2 runs (93 atoms): 202 to 426 s each on 8 vCPUs (AMD EPYC 9755, Intel Xeon).", "r²SCAN+rVV10 points that relax a cluster (first steps chosen on PET-MAD-S v1.6.0, corrected to them), in the DFT code, 3 runs (93 atoms): 121 to 194 s each on 8 vCPUs (AMD EPYC, AMD EPYC 9755).", "r²SCAN+rVV10 points that relax a cluster, with the search for lower states (first steps chosen on PET-OMat-S v1.0.0, corrected to them), in the DFT code, 3 runs (93 atoms): 249 to 730 s each on 16 vCPUs (AMD EPYC, Intel Xeon, Intel Xeon 6975P-C).", "r²SCAN+rVV10 points that relax a cluster, with the search for lower states (first steps chosen on PET-MAD-S v1.6.0, corrected to them), in the DFT code, 2 runs (93 atoms): 313 to 496 s each on 16 vCPUs (AMD EPYC, Intel Xeon).", "search for a cluster's structures at the lone adatom's depth, on the learned potential PET-MAD-S v1.6.0 (93 atoms): 183 s on 16 vCPUs (AMD EPYC).", "search for a cluster's structures at the lone adatom's depth, on the learned potential PET-OMat-S v1.0.0 (93 atoms): 117 s on 16 vCPUs (Intel Xeon).", "PBEsol points that relax a cluster, with the search for lower states (first steps chosen on PET-OMat-S v1.0.0, corrected to them), in the DFT code, 2 runs (93 atoms): 130 to 144 s each on 16 vCPUs (AMD EPYC).", "rev-vdW-DF2 points that relax a cluster, with the search for lower states (first steps chosen on PET-OMat-S v1.0.0, corrected to them), in the DFT code, 2 runs (93 atoms): 160 to 203 s each on 16 vCPUs (AMD EPYC).", "r²SCAN+rVV10 single points of a cluster lifted off its slab, with the search for lower states, in the DFT code, 2 runs (5 atoms): 158 to 305 s each on 8 vCPUs (Intel Xeon)."]}